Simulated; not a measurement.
{"formula": "SrInAsO", "space_group": "P6_3mc", "property": "Bader charges", "method": {"name": "r²SCAN, with Bader's analysis of the density", "program": "our DFT code", "known_error": "In our tests on over 100 crystals, our DFT code's and VASP's mean charges of an element differed by 0.01 e in the median, and by about 0.3 e at most, in perchlorates, where our DFT code's match a calculation with all the electrons."}, "notes": ["A Bader charge is not an oxidation state: in a salt it's usually smaller, and in an alloy it also counts how the atoms share the space.", "Our own script averages the atoms' charges, and gives any maximum of the density on a bond between two like atoms of a non-metal or metalloid to those atoms.", "The remaining notes are on the crystal's structure and ground state.", "The gap of an oxide of Zn, Cd, In or tetravalent Sn in r²SCAN is often half the real one."], "values": {"mean_charges_e": {"Sr": 1.57, "In": 1.01, "As": -1.16, "O": -1.42}, "mean_basin_volumes_Å3": {"Sr": 19.3, "In": 20.7, "As": 33.6, "O": 19.2}}, "structure": {"cell": {"a": 4.184, "c": 12.24}, "sites": [["Sr", "2b", "1/3", "2/3", 0], ["In", "2a", 0, 0, 0.224], ["As", "2b", "1/3", "2/3", 0.3059], ["O", "2a", 0, 0, 0.0539]], "relaxed_in": "r²SCAN", "starting_structure": "a guess, made by putting other elements into another crystal's structure, and relaxing or resizing it with learned potentials"}, "ground_state": {"method": "r²SCAN", "program": "our DFT code", "energy_above_hull_meV_per_atom": 1, "magnetic_order": "none"}, "run_times": {"this_property": ["Our DFT code, r²SCAN single point with Bader charges (8 atoms, 243 k-points): 11 s on 4 vCPUs (AMD EPYC)."]}}